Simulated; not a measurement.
{"property": "local vibrational modes of a defect", "host": "β-Si₃N₄", "formula": "Si3N4", "defect": "S on a site of N", "symbol": "S_N", "charge": "+1", "space_group_of_the_host": "P6_3/m", "series": ["Local modes of an atom on a site of N in β-Si₃N₄", "Local modes of S_N in β-Si₃N₄, by charge", "Local modes of S_N(+1) across hosts"], "method": "Every value is calculated by DFT, and not measured, in the plane-wave PAW program VASP 6.6.1, and is in the meta-GGA r²SCAN unless it's under another method's name. The cell has 84 sites, on the lattice of r²SCAN in our DFT code, with one mean-value k-point, a cutoff of 500 eV and the PAW files N_GW_new, S_GW and Si. Its charge has a uniform background, and its forces no correction for that. Each run began with a rough one in PBEsol, from neutral atoms, whose mismatch in charge can set off a BRMIX warning there. The form and spin that it starts from were the lowest at this charge in HSE06, in a search of many sites, shapes and spins in our DFT code, in which this charge is stable for some Fermi levels. That leaves out states whose carrier spreads into the host's bands. Such a search misses a lower form in about 4% of cases. r²SCAN relaxed that start, and moved the light atom (S#1) by ±0.02 Å along three axes. The other force constants began as the perfect supercell's in r²SCAN, with guessed springs for new bonds. Those that a local mode needs were then calculated, by further moves along it, until at least 95% of it lay along calculated moves. That analysis is by our own code. To compare methods, the screened hybrid HSE06 and the GGAs PBEsol and RPBE were each set to relax the defect in that cell, and to move one light atom there along its stiffest axis. All keep that one lattice. Each method's own would change its values. There is no dispersion term, spin–orbit coupling, temperature or zero-point expansion of the lattice.", "lab_check": "For modes of heavier atoms, r²SCAN passed a check against 45 measured lines in semiconductors, with none in an oxide. It found no mode for one. Its harmonic values of the rest were 2.0% off on average and 9% at worst, and its changes between defects in one host were 8% off, with the right sign in 269 of the 270 that were over 3%. HSE06 was about 2% off, and PBEsol and RPBE 3 to 4% too low. Over both H and heavier atoms, 45 isotope shifts were 4.6% off. Most of the measured lines were read in abstracts, reviews and tables, and no mode in a gap of the host's bands was among them.", "known_error": "In 95 defects in oxides, nitrides and other crystals with wide gaps, a cell of about twice this size changed local modes by 0.5% on average and 2.6% at most, but for one that relaxed otherwise. A 2×2×2 k-mesh changed those of about 120 defects by 0.2% on average and 3% at most. Harder PAW files at 950 eV changed 115 defects' modes by 0.5% on average and 7% at most. Moving every atom changed three defects' by at most 0.2%. A mode near a band's edge can count as local in one cell and not in another, and one can be missed if it's weakly localised, above all in a gap, or if it lies mostly on a displaced neighbour. Under 1,000 cm⁻¹ HSE06's values, which come from its forces, are now and then rough. ", "definitions": "A local mode here lies outside the perfect crystal's phonon bands (over 1% above their top, or in a gap and 2.5% clear of them), and has at least 30% of its kinetic energy on the light atoms and their neighbours. The defect's other atoms may have modes of their own, which are given apart, and only where they were calculated and lie over 2% above the bands. The point group is that of the atoms within about 3 Å of the defect, to 0.05 Å. Modes that it makes degenerate are given as one, at their mean, since the cell's shape and its k-points can split them, and can lower the point group too. Wavenumbers are harmonic unless they're called anharmonic, and are for each element's commonest isotope. Whether a mode shows in infrared absorption or Raman scattering isn't calculated. A light atom's force constants and own wavenumbers are with every other atom held, along its three principal axes, and aren't lines of a spectrum. Its quartiles are those of the wavenumbers among which its kinetic energy along that axis is shared once all atoms move. Inside the host's bands these are rough, since they rest mostly on the perfect crystal's force constants, and are no sharp lines. A small v is a vacancy.", "structure_in_r²SCAN": {"shape": "One S lies on a 3-fold site of N, with 3 Si at 2.10 Å.", "point_group": "C3h", "atoms_Å": {"S#1": "0.000 0.000 0.000", "Si#2": "-0.223 -2.084 0.007", "Si#3": "-1.693 1.235 0.008", "Si#4": "1.916 0.849 0.007"}, "largest_force_left_eV/Å": 0.006}, "electrons_in_r²SCAN": {"net_spin_μB": 0, "least_gap_within_one_spin_at_the_k_point_eV": 5.14, "energies_of_other_net_spins_above_it_unrelaxed_eV": {"2 μB": 5.14}}, "top_of_the_host's_phonon_bands_in_r²SCAN": "1121 cm⁻¹, from the force constants of a perfect cell of 168 sites. Those lack the long-range field of the longest longitudinal optical waves, which may lie higher, or in a gap. Without that field a gap among the optical bands can also close, and a mode in it then isn't listed.", "local_modes": "In r²SCAN none was found about S#1, whose motion is shared among the host's own modes, or only weakly localised.", "light_atoms_in_r²SCAN": [{"atom": "S#1", "neighbours_Å": {"Si#4": 2.096, "Si#3": 2.096, "Si#2": 2.096}, "principal_axes": [{"axis": "-0.99 0.13 0.00", "force_constant_eV/Å²": 29.7, "own_wavenumber_cm⁻¹": 502, "quartiles_cm⁻¹": [310, 540, 610]}, {"axis": "-0.13 -0.99 0.00", "force_constant_eV/Å²": 29.7, "own_wavenumber_cm⁻¹": 502, "quartiles_cm⁻¹": [320, 540, 610]}, {"axis": "0.00 0.00 1.00", "force_constant_eV/Å²": 6.96, "own_wavenumber_cm⁻¹": 243, "quartiles_cm⁻¹": [200, 220, 220]}]}], "own_wavenumber_of_S#1_along_its_stiffest_axis": {"by_method_cm⁻¹": {"r²SCAN": 502, "HSE06": 503, "PBEsol": 493, "RPBE": 497}, "methods'_range_as_%_of_their_mean": 2.1}, "bonds_by_method_Å": {"mean from S#1 to Si#4, Si#3 and Si#2": {"r²SCAN": 2.096, "HSE06": 2.097, "PBEsol": 2.097, "RPBE": 2.097}}, "host_crystal": {"primitive_cell_Å": ["0.0000 0.0000 -2.9061", "3.8027 -6.5865 0.0000", "-7.6055 0.0000 0.0000"], "supercell_matrices": {"84 sites": [[2, 1, 0], [2, -1, -1], [-2, 0, -1]]}}, "run_times": ["r²SCAN relaxation, force constants and local modes, in VASP, in the small cell (84 atoms): 657 s on 16 vCPUs (AMD EPYC).", "HSE06 relaxation and displacements, in VASP, in the small cell (84 atoms): 717 s on 16 vCPUs (AMD EPYC).", "PBEsol relaxation and displacements, in VASP, in the small cell (84 atoms): 284 s on 16 vCPUs (AMD EPYC).", "RPBE relaxation and displacements, in VASP, in the small cell (84 atoms): 256 s on 16 vCPUs (Intel Xeon).", "r²SCAN single point at another spin, in VASP, in the small cell (84 atoms): 152 s on 16 vCPUs (Intel Xeon)."]}